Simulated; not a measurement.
{"material": "I4₁/amd Mo₂N(001) on Pnnm In₄Se₃(010)", "family": "metals on semiconductors and insulators", "design": {"substrate": "In4Se3", "film": "Mo2N", "fit": 1}, "method": "One abrupt interface between two stoichiometric slabs in vacuum, at 0 K, with the film strained to the substrate. Indices are on the axes of each space group's standard setting. Each crystal was relaxed beforehand in r²SCAN+rVV10 in VASP. The learned potential PET-MAD ranked its faces and endings, and with D3 chose the arrangement, and but for magnetic metals and some other magnets set the film's thinning and inner displacements and each slab's far face, which DFT holds as they are. r²SCAN+rVV10 in our DFT code (PAW, 480 eV, dipole correction) relaxed up to 6 Å on each side of the interface, and the same atoms of each slab alone, for up to three pairs of endings. The values are those of the pair with the highest work of separation less the cost of its two cuts, which is the potential's less what the bare slabs gain in DFT. Band edges are those of the unstrained bulk crystals in HSE06, plus any spin–orbit shift from r²SCAN in VASP, lined up by the atoms' potentials in each slab's middle, and followed to the interface along any field there.", "check_against_measurements": {"summary": "The barriers were compared with published measurements on 249 pairs, whatever face was measured and with a pair's two barriers related by its measured gap, and were 0.45 eV off for electrons and 0.53 for holes (root mean square), with the largest misses on wide gaps. Their differences between two substrates under one metal beat predicting none, though for electrons only narrowly without the gaps of over 5 eV, but those between two metals on one substrate didn't: they were 0.44 eV off against 0.38, though 70% of those measured at 0.2 eV or more had the right sign. The works were compared with those of 62 pairs, mostly from liquid drops on ceramics or glass and then raised by 28% (the median by which the solid metals' calculated surface energies exceed their liquids' measured surface tensions), and were 0.76 J/m² too high on average, most of all on nitrides, SiC and diamond, and their differences were worse than predicting none (1.04 against 0.54 J/m²). The dipole is unchecked. Where two metals' barriers were calculated to differ by 0.65 eV or more, the measured difference was typically a third of that, so a ranking of metals is the calculation's, and may not hold in real contacts. The 25 electron barriers that were calculated at 0.6 eV or less, with 1.5 eV or more for holes, were 0.5 eV too low on average. About a fifth of the library was added after this comparison: most of its magnets, ordered alloys and semimetals, every crystal of over 24 atoms, and those with Pr, Nd or a noble gas. Eleven electron barriers with those metals, seven of them Cr's, were then 0.77 eV off, or 0.43 without Cr on BN, which was 2.2 eV too low. Three more were stopped unfinished.", "properties": {"electron barrier": {"bar": "missed, with an error in a change of substrate of 0.63 eV, against a bar of 0.40 and 1.31 for predicting no change", "least_change_taken_as_resolved": "0.65 eV"}, "hole barrier": {"bar": "missed, with an error in a change of substrate of 0.80 eV, against a bar of 0.40 and 1.71 for predicting no change", "least_change_taken_as_resolved": "0.8 eV"}}, "failed": {"a barrier's change between two metals on one substrate": "an error of 0.44 eV, against a bar of 0.40 and 0.38 for predicting no change", "work of separation": "an error in a change of 1.04 J/m², against a bar of 0.45 and 0.54 for predicting no change"}}, "known_limit": "Against measurements of liquid metals on crystals with a gap, this method's works of separation did worse than predicting no change. They are those of ideal, clean faces, and can be many times the measured ones, above all on diamond, SiC and nitrides.", "warnings": ["Only those faces of In₄Se₃ that have small cells were tried, so it may have one of lower energy.", "Nothing tests how far the two crystals would react in time, or whether this interface could be grown. Other faces, endings or oxygen contents can give very different values."], "caution": "Some of these results are doubtful; see the notes after them.", "substrate": {"formula": "In4Se3", "space_group": "Pnnm", "lattice_lengths_A": [12.372, 15.444, 4.085], "face": "(010)", "cells_in_the_ending": 1, "outer_planes_before_relaxing": "InSe, In at 1.7 Å, Se at 2.6 Å", "on_the_relaxed_bare_face": "each element's outermost atom lies at a depth of 0.0 Å for Se and 0.4 Å for In", "hse06_gap_eV": 0.62, "r2scan_rvv10_gap_without_spin_orbit_coupling_eV": 0.45, "spin_orbit_coupling_included": true, "bare_ionisation_energy_eV": 4.86, "bare_electron_affinity_eV": 4.23}, "film": {"formula": "Mo2N", "space_group": "I4_1/amd", "lattice_lengths_A": [4.255, 4.255, 7.913], "face": "(001)", "cells_in_the_ending": 1, "outer_planes_before_relaxing": "Mo₂N, Mo₂N at 2.1 Å", "on_the_relaxed_bare_face": "each element's outermost atom lies at a depth of 0.0 Å for N and 0.4 Å for Mo", "note": "The lattice lengths are the unstrained crystal's, and the bare levels the strained film's.", "bare_work_function_eV": 3.8}, "fit": "3 cells of Mo₂N(001) on 1 of In₄Se₃(010), with [100] along [001], in 50.5 Å² and 96 atoms; the film is strained by −3.1% and −4.0% in the plane and +6.5% along its normal", "values": {"electron_barrier_eV": -0.08, "hole_barrier_eV": 0.7, "work_of_separation_J_per_m2": 0.98, "shortest_distance_across_A": 2.73, "interface_dipole_eV": -0.35}, "standard_errors": {"electron_barrier_eV": 0.2, "hole_barrier_eV": 0.2, "interface_dipole_eV": 0.2}, "definitions": {"electron_barrier_eV": "The substrate's conduction edge less the Fermi level.", "hole_barrier_eV": "The Fermi level less the substrate's valence edge.", "work_of_separation_J_per_m2": "The energy to part the interface into two relaxed slabs, with the film still strained.", "shortest_distance_across_A": "The shortest distance between an atom of the substrate and one of the film.", "interface_dipole_eV": "How far joining raises the film's levels against the substrate's, from where a common vacuum level puts them.", "standard_errors": "Rough allowances for tied endings, a field in a slab, charge in r²SCAN's bands or a semimetal's gap on the k-mesh. They aren't statistical, and leave out the method's own error."}, "search": ["the learned potential PET-MAD, with D3's dispersion, relaxed 32 placings, and has a work of separation of 1.05 J/m² for this one", "In₄Se₃ ends, before relaxing and in one cell of its face, in InSe, In at 1.7 Å, Se at 2.6 Å", "Mo₂N ends, before relaxing and in one cell of its face, in Mo₂N, Mo₂N at 2.1 Å"], "other_endings": [], "bonding": "shortest distance across 2.73 Å (Mo–Se, the film's atom first); contacts within 1.17 times their covalent radii and 0.7 Å of both atoms' shortest: Mo–Se 7.9 per nm² at 2.73–2.84 Å, Mo–In 7.9 per nm² at 2.90–2.98 Å", "structure": {"cell_A": [[4.085, 0.0, 0.0], [0.0, 12.372, 0.0], [0.0, 0.0, 51.2]], "symbols": "In Se In Se In In Se Se In In Se In Se In In Se In Se In In Se Se In In Se In Se In In Se In Se In In Se Se In In Se In Se In Mo N Mo Mo N Mo Mo N Mo Mo N Mo Mo N Mo Mo N Mo Mo N Mo Mo N Mo Mo N Mo Mo N Mo Mo N Mo Mo N Mo Mo N Mo Mo N Mo Mo N Mo Mo N Mo Mo N Mo Mo N Mo", "substrate_atoms": 42, "positions_from_the_learned_potential_A": [[4.08, 11.02, 7.11], [4.08, 8.15, 6.74], [2.04, 7.89, 8.37], [2.04, 10.44, 9.42], [2.05, 6.51, 10.79], [4.08, 10.43, 11.25], [2.05, 1.74, 11.27], [0.01, 7.88, 12.03], [2.04, 4.15, 12.32], [0.01, 0.52, 12.57], [0.0, 4.32, 14.07], [2.04, 7.49, 14.43], [2.04, 10.44, 14.44], [0.0, 1.78, 15.04], [0.0, 10.59, 16.11], [2.04, 1.93, 16.71], [2.04, 4.88, 16.71], [0.0, 8.05, 17.07], [0.0, 12.06, 18.46], [2.04, 8.18, 18.83], [0.0, 4.46, 19.1], [2.04, 10.65, 19.77], [0.0, 1.99, 20.04], [2.04, 5.87, 20.4], [2.04, 1.87, 21.8], [0.0, 11.07, 22.15], [0.0, 8.11, 22.16], [2.04, 4.41, 22.76], [2.04, 7.97, 23.83], [0.0, 4.26, 24.43], [0.0, 1.3, 24.44], [2.04, 10.51, 24.79], [2.04, 6.71, 26.31], [4.08, 10.27, 26.51], [2.05, 1.77, 26.85], [4.08, 7.93, 27.65], [2.04, 4.32, 27.75], [0.01, 0.3, 27.94], [4.08, 4.43, 29.62], [0.02, 1.85, 30.24], [2.06, 1.73, 32.05], [2.06, 5.84, 31.78], [0.01, 7.91, 44.08], [2.05, 7.91, 44.46], [2.07, 5.85, 44.1], [0.01, 9.98, 42.32], [0.01, 7.92, 42.05], [2.05, 7.92, 42.2], [2.05, 9.98, 39.98], [0.01, 9.98, 40.18], [0.02, 7.92, 39.91], [2.06, 7.92, 38.1], [2.05, 9.98, 37.84], [0.01, 5.87, 38.05], [0.01, 7.92, 35.82], [2.05, 7.92, 35.98], [2.07, 5.85, 35.67], [0.02, 9.97, 33.95], [0.02, 7.94, 33.61], [2.06, 7.92, 33.92], [0.01, 3.79, 44.08], [2.05, 3.79, 44.46], [2.07, 1.73, 44.1], [0.01, 5.85, 42.32], [0.01, 3.79, 42.05], [2.05, 3.79, 42.2], [2.05, 5.86, 39.98], [0.01, 5.86, 40.18], [0.02, 3.79, 39.91], [2.06, 3.8, 38.12], [2.05, 5.85, 37.83], [0.02, 1.73, 38.06], [0.01, 3.72, 35.79], [2.05, 3.8, 35.98], [2.06, 1.73, 35.76], [0.02, 5.86, 33.91], [0.02, 3.8, 33.67], [2.07, 3.69, 33.9], [0.01, 12.04, 44.08], [2.05, 12.04, 44.46], [2.07, 9.98, 44.1], [0.01, 1.73, 42.32], [0.01, 12.04, 42.05], [2.05, 12.04, 42.2], [2.05, 1.73, 39.98], [0.01, 1.73, 40.18], [0.02, 12.04, 39.91], [2.06, 12.04, 38.12], [2.06, 1.73, 37.86], [0.01, 9.97, 38.06], [0.01, 12.09, 35.78], [2.05, 12.03, 35.99], [2.07, 9.99, 35.68], [0.02, 1.71, 33.84], [0.02, 11.97, 33.61], [2.06, 12.18, 33.92]], "relaxed_positions_A": [[4.08, 11.02, 7.11], [4.08, 8.15, 6.74], [2.04, 7.89, 8.37], [2.04, 10.44, 9.42], [2.05, 6.51, 10.79], [4.08, 10.43, 11.25], [2.05, 1.74, 11.27], [0.01, 7.88, 12.03], [2.04, 4.15, 12.32], [0.01, 0.52, 12.57], [0.0, 4.32, 14.07], [2.04, 7.49, 14.43], [2.04, 10.44, 14.44], [0.0, 1.78, 15.04], [0.0, 10.59, 16.11], [2.04, 1.93, 16.71], [2.04, 4.88, 16.71], [0.0, 8.05, 17.07], [0.0, 12.06, 18.46], [2.04, 8.18, 18.83], [0.0, 4.46, 19.1], [2.04, 10.65, 19.77], [0.0, 1.99, 20.04], [2.04, 5.87, 20.4], [2.04, 1.87, 21.8], [0.0, 11.07, 22.15], [0.0, 8.11, 22.16], [2.04, 4.41, 22.76], [2.04, 7.97, 23.83], [0.0, 4.26, 24.43], [0.0, 1.3, 24.44], [2.04, 10.51, 24.79], [2.04, 6.73, 26.32], [4.09, 10.29, 26.52], [2.04, 1.82, 26.81], [4.09, 7.96, 27.65], [2.05, 4.34, 27.77], [0.0, 0.34, 27.92], [4.09, 4.43, 29.6], [0.01, 1.86, 30.24], [2.05, 1.72, 32.04], [2.06, 5.9, 31.83], [0.02, 7.91, 44.12], [2.06, 7.91, 44.49], [2.07, 5.85, 44.14], [0.02, 9.97, 42.36], [0.01, 7.91, 42.08], [2.06, 7.91, 42.23], [2.06, 9.98, 40.01], [0.01, 9.98, 40.21], [0.02, 7.91, 39.94], [2.06, 7.92, 38.19], [2.06, 9.98, 37.87], [0.02, 5.86, 38.05], [0.02, 7.92, 35.86], [2.06, 7.93, 36.04], [2.06, 5.86, 35.7], [0.02, 9.98, 33.98], [0.02, 7.97, 33.72], [2.06, 7.9, 33.93], [0.02, 3.78, 44.12], [2.06, 3.79, 44.49], [2.07, 1.73, 44.14], [0.02, 5.85, 42.36], [0.01, 3.79, 42.08], [2.06, 3.79, 42.23], [2.06, 5.85, 40.01], [0.01, 5.85, 40.21], [0.02, 3.79, 39.94], [2.06, 3.8, 38.18], [2.06, 5.86, 37.87], [0.02, 1.73, 38.07], [0.02, 3.79, 35.86], [2.06, 3.8, 36.03], [2.06, 1.73, 35.74], [0.02, 5.86, 33.94], [0.02, 3.8, 33.76], [2.06, 3.76, 33.91], [0.02, 12.03, 44.12], [2.06, 12.04, 44.49], [2.07, 9.97, 44.14], [0.02, 1.73, 42.36], [0.01, 12.04, 42.08], [2.06, 12.04, 42.23], [2.06, 1.73, 40.01], [0.01, 1.73, 40.21], [0.02, 12.04, 39.94], [2.06, 12.04, 38.19], [2.06, 1.73, 37.87], [0.02, 9.97, 38.05], [0.02, 12.05, 35.85], [2.06, 12.04, 36.06], [2.06, 9.99, 35.68], [0.02, 1.72, 34.0], [0.02, 12.01, 33.7], [2.06, 12.13, 33.95]], "largest_force_eV_per_A": 0.021}, "notes_on_the_results": {"warnings": ["The Fermi level has reached r²SCAN's own conduction band, whose carriers hold it back, so the barriers are less sure. The edges are read just behind the relaxed atoms.", "A negative barrier's size isn't reliable, since the edges were corrected after the charge had settled, and the k-mesh misses the band's extremum. It means that there is little or no barrier, and that the other is about the gap."]}, "run_times": ["structure search with the learned potential PET-MAD and D3 (96 atoms): 149 s on 16 vCPUs (AMD EPYC).", "r²SCAN+rVV10 potentials and edges of a bulk crystal in our DFT code (28 atoms): 11 s on 16 vCPUs (AMD EPYC).", "HSE06 band edges of a bulk crystal in our DFT code (28 atoms): 13 s on 60 vCPUs (AMD EPYC).", "r²SCAN+rVV10 relaxation of a slab in our DFT code, 3 runs (42 to 96 atoms): 50 to 585 s each on 16 vCPUs (AMD EPYC).", "r²SCAN+rVV10 single point of a slab in our DFT code, 3 runs (42 to 96 atoms): 59 to 424 s each on 16 vCPUs (AMD EPYC)."]}